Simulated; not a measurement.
{"property": "how strain changes a point defect's energies", "host": "polar Hf0.5Zr0.5O2 with its cations ordered", "formula": "HfZrO4", "defect": "Al on a site of Hf paired with W on a site of Hf", "symbol": "Al_Hf–W_Hf", "method": "Plane-wave PAW DFT, in a supercell of 144 sites with one k-point away from Γ, Gaussian smearing of 0.01 eV and no symmetry, at 0 K and without vibrations, dispersion or spin–orbit coupling. Each charge starts from its own lowest site, structure and spin, which a search of many sites, rebonded shapes and random moves had found in r²SCAN and HSE06, without strain and with an older build. HSE06 relaxed the atoms to 0.005 eV/Å without strain, and to 0.01 at each strain of the series. DD-r²SCAN and r²SCAN each moved the atoms again, without strain. Each method has its own lattice and elastic constants, and its cutoff's middle is 510 eV in HSE06, 570 eV in DD-r²SCAN and 570 eV in r²SCAN. DD-r²SCAN is a dielectric-dependent global hybrid on r²SCAN, whose 20.5% of exact exchange is the inverse of r²SCAN's optical permittivity. Each relaxed cell was searched for lower electronic states, with an open shell's net spin held. A strained one starts from the unstrained structure and magnetic order, so another form may come lower under strain. Dipoles come from the stress less the perfect supercell's, averaged over the defect's own symmetry. Charged formation energies have Kumagai and Oba's correction, with r²SCAN's static permittivity and its slope in the strain. Their dipoles take the band edge's own slope, in place of the program's estimated offset.", "known_error": "Against measurements, and as a share of their mean size, HSE06 missed the volumes of 12 dopants in Si, Ge, GaAs and diamond by 20% on average, the pressure shifts of 16 levels in Si, Ge, GaAs and InP by 19%, and the traceless dipoles of 6 defects in Si and diamond by 26%, with every clear sign right. Most of those levels' shifts are largely the band's own. No other host was checked, and so no oxide or nitride.", "definitions": "Strain and stress are positive in tension. The conventional cell's a lies along x and its b in the plane of x and y, and tensors are listed as xx, yy, zz, yz, xz and xy. The elastic dipole is minus the formation energy's slope in the strain, with the atoms' chemical potentials fixed. The relaxation volume is that energy's slope in the pressure, where 1 Å³ is 6.24 meV/GPa. It's the crystal's change of volume at a fixed number of sites. An atom's listed neighbours are only its nearest, and may leave out bonds that are over about a tenth longer. A charged defect's values depend on where its electrons go, and have the Fermi level tied to the valence band's top unless they name the conduction band. Where a strain splits either edge, dipoles and slopes take its mean, while the series takes the highest valence state and the lowest conduction one. Under biaxial strain the crystal is a film on the named plane with a free face, and under uniaxial stress a bar along the named direction with free sides, both by linear elasticity. The values hold only for the printed form and its copies under the host's symmetry. Any form on an unlike site or along an unlike bond wasn't strained, though it can lie close in energy and have slopes of the other sign.", "notes": ["By the search it can also take the charge -5, -4, -2 and +2, at which it wasn't strained.", "All the methods share a supercell and k-point that needn't have the host's symmetry. Where an unpaired electron has nearly equal orbitals to choose from, that can pick one or turn the dipole.", "At a biaxial strain of +1% in HSE06, the charge +1 may have changed its form, as an atom moved 0.34 Å and its energy is 39 meV higher than the stresses account for.", "At a biaxial strain of +2% in HSE06, the charge +1 may have changed its form, as an atom moved 0.40 Å.", "At a biaxial strain of +2% in HSE06, the charge 0 may have changed its form, as an atom moved 0.37 Å and its energy is 39 meV lower than the stresses account for."], "host_crystal": {"space_group": "Pc", "a_b_c_Å": {"HSE06": [5.256, 5.046, 5.072], "DD-r²SCAN": [5.242, 5.034, 5.059], "r²SCAN": [5.265, 5.051, 5.078]}, "β_in_HSE06_degrees": 90.2, "volume_per_atom_Å3": {"HSE06": 11.21, "DD-r²SCAN": 11.13, "r²SCAN": 11.25}, "bulk_modulus_GPa": {"HSE06": 215, "DD-r²SCAN": 227, "r²SCAN": 214}, "elastic_constants_in_HSE06_GPa": {"C11": 370, "C12": 141, "C13": 105, "C22": 415, "C23": 132, "C25": 3, "C33": 406, "C35": 3, "C44": 95, "C46": -2, "C55": 88, "C66": 130}, "band_gap_eV": {"HSE06": 5.63, "DD-r²SCAN": 6.36, "r²SCAN": 4.47}, "gap_under_pressure_meV_per_GPa": {"HSE06": 10.9, "DD-r²SCAN": 13.5, "r²SCAN": 13.0}, "dipole_to_add_per_unit_charge_for_the_conduction_band_in_HSE06_eV": [-0.3, 3.6, 4.3, 0.0, 0.6, 0.0]}, "states": [{"charge": 1, "net_spin_μB": 0, "structure_in_HSE06": {"point_group_within_0.1_Å": "1", "in_words": "One W has 7 O at 1.82 to 2.23 Å, and lies on a site of Hf, which in the perfect crystal has 7 neighbours at a mean 2.15 Å. One Al has 6 O at 1.89 to 2.13 Å, and lies 0.28 Å from a site of Hf, which in the perfect crystal has 7 neighbours at a mean 2.15 Å. The host's other largest moves are O by 0.42 Å.", "nearest_atoms_Å": ["Al 1.41 1.23 0.08", "W -1.41 -1.23 -0.08", "O -2.23 -2.73 -0.70", "O -0.66 -0.19 -1.41", "O 1.74 2.09 1.72", "O 0.34 2.58 -0.76", "O -2.62 -0.31 1.12", "O 2.92 2.13 -0.73", "O 2.05 -0.09 -1.26", "O -0.92 -2.17 1.61", "O 0.27 -2.23 -0.67", "O -0.07 0.12 0.98", "O 2.50 -0.21 1.20", "O -3.06 -0.30 -1.26"]}, "Bader_charges_and_volumes_in_HSE06": "W +3.24 e and 8.5 Å³; Al +2.59 e and 3.6 Å³; the perfect host's Hf +2.78 e and 9.7 Å³; the perfect host's O -1.38 e and 11.9 Å³; the perfect host's Zr +2.74 e and 9.8 Å³", "elastic_dipole_eV": {"HSE06": [-2.0, -15.6, -14.1, 1.7, 2.5, 4.8], "DD-r²SCAN": [-3.6, -16.5, -14.9, 1.9, 2.7, 5.0], "r²SCAN": [-2.2, -14.5, -13.5, 1.8, 2.8, 4.7]}, "relaxation_volume_Å3": {"HSE06": -7.4, "DD-r²SCAN": -8.0, "r²SCAN": -7.3}, "relaxation_volume_with_the_Fermi_level_at_the_conduction_band_Å3": {"HSE06": -5.7, "DD-r²SCAN": -5.9, "r²SCAN": -5.2}, "slopes_of_the_formation_energy": {"meV_per_%_of_biaxial_strain": {"(0 0 1)": {"HSE06": 94, "DD-r²SCAN": 111, "r²SCAN": 86}}, "meV_per_%_of_strain_under_uniaxial_stress": {"[1 0 0]": {"HSE06": -49, "DD-r²SCAN": -40, "r²SCAN": -45}}}}, {"charge": 0, "net_spin_μB": 1, "structure_in_HSE06": {"point_group_within_0.04_Å": "1", "in_words": "One W has 5 O at 1.89 to 2.07 Å and 2 O at 2.22 to 2.27 Å, and lies on a site of Hf, which in the perfect crystal has 7 neighbours at a mean 2.15 Å. One Al has 6 O at 1.89 to 2.12 Å, and lies 0.27 Å from a site of Hf, which in the perfect crystal has 7 neighbours at a mean 2.15 Å. The host's other largest moves are O by 0.43 Å. The largest moments, in μB, are 0.76 on W.", "nearest_atoms_Å": ["Al 1.40 1.25 0.07", "W -1.40 -1.25 -0.07", "O -0.64 -0.20 -1.45", "O 0.35 2.60 -0.77", "O 1.74 2.12 1.72", "O -2.29 -2.81 -0.80", "O 2.93 2.14 -0.74", "O -0.91 -2.15 1.61", "O 2.06 -0.09 -1.26", "O -2.71 -0.31 1.17", "O -0.10 0.18 1.02", "O 0.26 -2.28 -0.74", "O 2.49 -0.19 1.19", "O -3.06 -0.27 -1.28"]}, "Bader_charges_and_volumes_in_HSE06": "W +2.90 e and 9.7 Å³; Al +2.59 e and 3.6 Å³", "elastic_dipole_eV": {"HSE06": [-5.0, -12.3, -11.9, 3.2, 3.2, 3.7], "DD-r²SCAN": [-5.9, -12.6, -12.0, 3.4, 3.2, 3.9], "r²SCAN": [-4.6, -11.0, -11.0, 3.2, 3.2, 3.7]}, "relaxation_volume_Å3": {"HSE06": -7.1, "DD-r²SCAN": -7.1, "r²SCAN": -6.5}, "slopes_of_the_formation_energy": {"meV_per_%_of_biaxial_strain": {"(0 0 1)": {"HSE06": 105, "DD-r²SCAN": 112, "r²SCAN": 90}}, "meV_per_%_of_strain_under_uniaxial_stress": {"[1 0 0]": {"HSE06": -5, "DD-r²SCAN": -1, "r²SCAN": -7}}}}, {"charge": -1, "net_spin_μB": 2, "structure_in_HSE06": {"point_group_within_0.04_Å": "1", "in_words": "One W has 7 O at 1.98 to 2.29 Å, and lies on a site of Hf, which in the perfect crystal has 7 neighbours at a mean 2.15 Å. One Al has 6 O at 1.89 to 2.12 Å, and lies 0.26 Å from a site of Hf, which in the perfect crystal has 7 neighbours at a mean 2.15 Å. The host's other largest moves are O by 0.32 Å. The largest moments, in μB, are 1.52 on W.", "nearest_atoms_Å": ["Al 1.39 1.23 0.06", "W -1.39 -1.23 -0.06", "O 1.74 2.10 1.71", "O 0.35 2.61 -0.76", "O 2.92 2.12 -0.75", "O -0.56 -0.12 -1.48", "O 2.12 -0.14 -1.27", "O -0.88 -2.22 1.65", "O -2.33 -2.91 -0.78", "O -0.10 0.17 1.02", "O -2.78 -0.30 1.17", "O 0.27 -2.32 -0.82", "O 2.48 -0.21 1.18", "O -3.05 -0.28 -1.32"]}, "Bader_charges_and_volumes_in_HSE06": "W +2.51 e and 11.0 Å³; Al +2.58 e and 3.6 Å³", "elastic_dipole_eV": {"HSE06": [-5.5, -7.8, -7.7, 2.4, 2.5, 2.9], "DD-r²SCAN": [-6.0, -7.7, -7.4, 2.7, 2.5, 3.0], "r²SCAN": [-5.2, -7.0, -6.9, 2.3, 2.4, 3.0]}, "relaxation_volume_Å3": {"HSE06": -5.2, "DD-r²SCAN": -5.0, "r²SCAN": -4.8}, "relaxation_volume_with_the_Fermi_level_at_the_conduction_band_Å3": {"HSE06": -6.9, "DD-r²SCAN": -7.1, "r²SCAN": -6.8}, "slopes_of_the_formation_energy": {"meV_per_%_of_biaxial_strain": {"(0 0 1)": {"HSE06": 89, "DD-r²SCAN": 93, "r²SCAN": 81}}, "meV_per_%_of_strain_under_uniaxial_stress": {"[1 0 0]": {"HSE06": 20, "DD-r²SCAN": 24, "r²SCAN": 19}}}}], "levels": [{"transition": "(+1/0)", "above_the_valence_band_eV": {"HSE06": 3.36, "DD-r²SCAN": 3.64, "r²SCAN": 2.73}, "growth_of_its_distance_from_the_valence_band_meV_per_GPa": {"HSE06": 2, "DD-r²SCAN": 6, "r²SCAN": 5}, "growth_of_its_distance_from_the_conduction_band_meV_per_GPa": {"HSE06": 9, "DD-r²SCAN": 8, "r²SCAN": 8}}, {"transition": "(0/-1)", "above_the_valence_band_eV": {"HSE06": 3.87, "DD-r²SCAN": 4.14, "r²SCAN": 3.17}, "growth_of_its_distance_from_the_valence_band_meV_per_GPa": {"HSE06": 12, "DD-r²SCAN": 13, "r²SCAN": 11}, "growth_of_its_distance_from_the_conduction_band_meV_per_GPa": {"HSE06": -1, "DD-r²SCAN": 0, "r²SCAN": 2}}], "agreement_of_the_methods": "Each of the defect's volumes and slopes has 3 methods. Of the 13 that aren't close to zero, they agree on every sign, and their range is a median 13% of the largest size. They agree on the order of the charges' volumes.", "series_in_HSE06": {"hydrostatic_pressure": {"volume_change_%": [-1.5, 0.0, 1.5], "pressure_GPa": [3.38, 0.0, -3.06], "band_gap_eV": [5.668, 5.627, 5.598], "charge_+1": {"change_in_formation_energy_meV": [-165, 0, 122], "the_same_at_the_conduction_band_meV": [-124, 0, 93], "mean_distance_from_W_to_its_4_nearest_O_Å": [1.904, 1.899, 1.888], "mean_distance_from_Al_to_its_5_nearest_O_Å": [1.954, 1.957, 1.957]}, "charge_0": {"change_in_formation_energy_meV": [-154, 0, 129], "mean_distance_from_W_to_its_5_nearest_O_Å": [1.979, 1.981, 1.982], "mean_distance_from_Al_to_its_5_nearest_O_Å": [1.959, 1.962, 1.964]}, "charge_-1": {"change_in_formation_energy_meV": [-113, 0, 98], "mean_distance_from_W_to_its_6_nearest_O_Å": [2.073, 2.078, 2.083], "mean_distance_from_Al_to_its_5_nearest_O_Å": [1.968, 1.971, 1.973]}, "(+1/0)_above_the_valence_band_eV": [3.367, 3.356, 3.363], "(0/-1)_above_the_valence_band_eV": [3.906, 3.865, 3.834]}, "biaxial_strain_on_(0 0 1)": {"strain_%": [-2.0, -1.0, 0.0, 1.0, 2.0], "stress_GPa": [-10.21, -4.89, 0.0, 4.36, 8.01], "volume_change_per_unit_strain": 1.42, "band_gap_eV": [5.648, 5.638, 5.627, 5.625, 5.643], "rise_of_the_valence_top_beyond_its_mean_slope_meV": [0, -1, 0, -4, -19], "charge_+1": {"change_in_formation_energy_meV": [-300, -124, 0, 32, -126], "the_same_at_the_conduction_band_meV": [-278, -113, 0, 30, -110], "mean_distance_from_W_to_its_4_nearest_O_Å": [1.921, 1.911, 1.899, 1.864, 1.859], "mean_distance_from_Al_to_its_5_nearest_O_Å": [1.956, 1.958, 1.957, 1.947, 1.94]}, "charge_0": {"change_in_formation_energy_meV": [-304, -130, 0, 70, -31], "mean_distance_from_W_to_its_5_nearest_O_Å": [1.981, 1.982, 1.981, 1.974, 1.961], "mean_distance_from_Al_to_its_5_nearest_O_Å": [1.963, 1.963, 1.962, 1.957, 1.947]}, "charge_-1": {"change_in_formation_energy_meV": [-270, -112, 0, 68, 78], "mean_distance_from_W_to_its_6_nearest_O_Å": [2.072, 2.074, 2.078, 2.081, 2.077], "mean_distance_from_Al_to_its_5_nearest_O_Å": [2.016, 1.974, 1.971, 1.967, 1.957]}, "(+1/0)_above_the_valence_band_eV": [3.351, 3.349, 3.356, 3.394, 3.451], "(0/-1)_above_the_valence_band_eV": [3.899, 3.883, 3.865, 3.863, 3.974]}, "uniaxial_stress_along_[1 0 0]": {"strain_%": [-1.0, 0.0, 1.0], "stress_GPa": [-3.24, 0.0, 2.98], "volume_change_per_unit_strain": 0.55, "band_gap_eV": [5.607, 5.627, 5.648], "charge_+1": {"change_in_formation_energy_meV": [37, 0, -68], "the_same_at_the_conduction_band_meV": [18, 0, -46], "mean_distance_from_W_to_its_4_nearest_O_Å": [1.907, 1.899, 1.888], "mean_distance_from_Al_to_its_5_nearest_O_Å": [1.959, 1.957, 1.953]}, "charge_0": {"change_in_formation_energy_meV": [-6, 0, -18], "mean_distance_from_W_to_its_5_nearest_O_Å": [1.983, 1.981, 1.978], "mean_distance_from_Al_to_its_5_nearest_O_Å": [1.964, 1.962, 1.958]}, "charge_-1": {"change_in_formation_energy_meV": [-30, 0, 9], "mean_distance_from_W_to_its_6_nearest_O_Å": [2.079, 2.078, 2.077], "mean_distance_from_Al_to_its_5_nearest_O_Å": [1.974, 1.971, 1.967]}, "(+1/0)_above_the_valence_band_eV": [3.313, 3.356, 3.405], "(0/-1)_above_the_valence_band_eV": [3.84, 3.865, 3.892]}}, "run_times": ["HSE06 relaxation and search for lower states of the perfect supercell, in the DFT code (144 atoms): 38 s on one H100.", "HSE06 relaxation and search for lower states, in the DFT code, 4 runs (144 atoms): 37 to 53 s each on one H100.", "HSE06 relaxations and searches for lower states under strain of the perfect supercell, in the DFT code, 2 runs (144 atoms): 71 to 140 s each on one H200.", "HSE06 relaxations and searches for lower states under strain of the perfect supercell, in the DFT code (144 atoms): 72 s on one H100.", "HSE06 relaxations and searches for lower states under strain, in the DFT code, 3 runs (144 atoms): 258 to 355 s each on one H100.", "DD-r²SCAN relaxation and search for lower states of the perfect supercell, in the DFT code (144 atoms): 51 s on one H100.", "DD-r²SCAN relaxation and search for lower states, in the DFT code, 3 runs (144 atoms): 51 to 100 s each on one H100.", "r²SCAN relaxation and search for lower states of the perfect supercell, in the DFT code (144 atoms): 185 s on 8 vCPUs (AMD EPYC).", "r²SCAN relaxation and search for lower states, in the DFT code, 3 runs (144 atoms): 313 to 460 s each on 8 vCPUs (AMD EPYC 9755)."]}